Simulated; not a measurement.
{"property": "how strain changes a point defect's energies", "host": "bixbyite In2O3", "formula": "In2O3", "defect": "Cd on a site of In", "symbol": "Cd_In", "method": "Plane-wave PAW DFT, in a supercell of 160 sites with one k-point away from Γ, Gaussian smearing of 0.01 eV and no symmetry, at 0 K and without vibrations, dispersion or spin–orbit coupling. Each charge starts from its own lowest site, structure and spin, which a search of many sites, rebonded shapes and random moves had found in r²SCAN and HSE06, without strain. HSE06 relaxed the atoms to 0.005 eV/Å without strain, and to 0.01 at each strain of the series. DD-r²SCAN and r²SCAN each moved the atoms again, without strain. Each method has its own lattice and elastic constants, and its cutoff's middle is 510 eV in HSE06, 570 eV in DD-r²SCAN and 570 eV in r²SCAN. DD-r²SCAN is a dielectric-dependent global hybrid on r²SCAN, whose 23.2% of exact exchange is the inverse of r²SCAN's optical permittivity. Each relaxed cell was searched for lower electronic states, with an open shell's net spin held. A strained one starts from the unstrained structure and magnetic order, so another form may come lower under strain. Dipoles come from the stress less the perfect supercell's, averaged over the defect's own symmetry. Charged formation energies have Kumagai and Oba's correction, with r²SCAN's static permittivity and its slope in the strain. Their dipoles take the band edge's own slope, in place of the program's estimated offset.", "known_error": "Against measurements, and as a share of their mean size, HSE06 missed the volumes of 12 dopants in Si, Ge, GaAs and diamond by 20% on average, the pressure shifts of 16 levels in Si, Ge, GaAs and InP by 19%, and the traceless dipoles of 6 defects in Si and diamond by 26%, with every clear sign right. Most of those levels' shifts are largely the band's own. No other host was checked, and so no oxide or nitride.", "definitions": "Strain and stress are positive in tension. The conventional cell's a lies along x and its b in the plane of x and y, and tensors are listed as xx, yy, zz, yz, xz and xy. The elastic dipole is minus the formation energy's slope in the strain, with the atoms' chemical potentials fixed. The relaxation volume is that energy's slope in the pressure, where 1 Å³ is 6.24 meV/GPa. It's the crystal's change of volume at a fixed number of sites. An atom's listed neighbours are only its nearest, and may leave out bonds that are over about a tenth longer. A charged defect's values depend on where its electrons go, and have the Fermi level tied to the valence band's top unless they name the conduction band. Where a strain splits either edge, dipoles and slopes take its mean, while the series takes the highest valence state and the lowest conduction one. Under biaxial strain the crystal is a film on the named plane with a free face, and under uniaxial stress a bar along the named direction with free sides, both by linear elasticity. Slopes are for the printed orientation under each equivalent plane or direction. The series takes at each sign the one that lowers the energy most, as if the defect could turn. Each charge is oriented and turned by itself, so the difference of two charges' printed slopes needn't be a level's. The values hold only for the printed form and its copies under the host's symmetry. Any form on an unlike site or along an unlike bond wasn't strained, though it can lie close in energy and have slopes of the other sign.", "notes": ["By the search it can also take the charge +1, at which it wasn't strained.", "All the methods share a supercell and k-point that needn't have the host's symmetry. Where an unpaired electron has nearly equal orbitals to choose from, that can pick one or turn the dipole."], "host_crystal": {"space_group": "Ia-3", "a_b_c_Å": {"HSE06": [10.139, 10.139, 10.139], "DD-r²SCAN": [10.079, 10.079, 10.079], "r²SCAN": [10.157, 10.157, 10.157]}, "volume_per_atom_Å3": {"HSE06": 13.03, "DD-r²SCAN": 12.8, "r²SCAN": 13.1}, "bulk_modulus_GPa": {"HSE06": 171, "DD-r²SCAN": 186, "r²SCAN": 169}, "elastic_constants_in_HSE06_GPa": {"C11": 260, "C12": 127, "C44": 67}, "band_gap_eV": {"HSE06": 2.64, "DD-r²SCAN": 3.67, "r²SCAN": 1.67}, "gap_under_pressure_meV_per_GPa": {"HSE06": 37.1, "DD-r²SCAN": 35.6, "r²SCAN": 33.7}, "dipole_to_add_per_unit_charge_for_the_conduction_band_in_HSE06_eV": [6.3, 6.3, 6.3, 0.0, 0.0, 0.0]}, "states": [{"charge": 0, "net_spin_μB": 1, "structure_in_HSE06": {"point_group_within_0.04_Å": "2", "in_words": "One Cd has 6 O at 2.14 to 2.34 Å, and lies on a site of In, which in the perfect crystal has 6 neighbours at a mean 2.19 Å. The largest moments, in μB, are 0.24 on O, 0.24 on O, 0.15 on O and 0.15 on O.", "nearest_atoms_Å": ["Cd 0.00 0.00 0.00", "O 1.52 -1.13 -0.98", "O 1.52 1.13 0.98", "O -1.25 -1.20 -1.43", "O -1.25 1.20 1.43", "O -0.89 -1.65 1.40", "O -0.89 1.65 -1.41"]}, "Bader_charges_and_volumes_in_HSE06": "Cd +1.39 e and 14.0 Å³; the perfect host's In +1.97 e and 12.1 Å³; the perfect host's O -1.32 e and 13.6 Å³", "elastic_dipole_eV": {"HSE06": [3.2, 2.4, 3.1, -1.4, 0.0, 0.0], "DD-r²SCAN": [3.4, 2.3, 3.1, -1.5, 0.0, 0.0], "r²SCAN": [2.9, 2.4, 2.8, -1.0, 0.0, 0.0]}, "relaxation_volume_Å3": {"HSE06": 2.7, "DD-r²SCAN": 2.5, "r²SCAN": 2.5}, "slopes_of_the_formation_energy": {"meV_per_%_of_biaxial_strain": {"(0 0 1)": {"HSE06": -26, "DD-r²SCAN": -26, "r²SCAN": -24}, "(0 1 0)": {"HSE06": -39, "DD-r²SCAN": -41, "r²SCAN": -33}, "(1 0 0)": {"HSE06": -24, "DD-r²SCAN": -20, "r²SCAN": -23}}, "meV_per_%_of_strain_under_uniaxial_stress": {"[1 1 0], [1 -1 0]": {"HSE06": -9, "DD-r²SCAN": -9, "r²SCAN": -8}, "[1 0 -1], [1 0 1]": {"HSE06": -13, "DD-r²SCAN": -14, "r²SCAN": -11}, "[0 1 -1]": {"HSE06": -26, "DD-r²SCAN": -26, "r²SCAN": -21}, "[0 1 1]": {"HSE06": 10, "DD-r²SCAN": 12, "r²SCAN": 5}}}}, {"charge": -1, "net_spin_μB": 0, "structure_in_HSE06": {"point_group_within_0.1_Å": "2", "in_words": "One Cd has 6 O at 2.22 to 2.34 Å, and lies on a site of In, which in the perfect crystal has 6 neighbours at a mean 2.19 Å.", "nearest_atoms_Å": ["Cd 0.00 0.00 0.00", "O 1.58 -1.17 -1.02", "O 1.58 1.17 1.02", "O -0.87 -1.64 1.40", "O -0.87 1.64 -1.40", "O -1.29 -1.26 -1.50", "O -1.29 1.26 1.50"]}, "Bader_charges_and_volumes_in_HSE06": "Cd +1.32 e and 14.6 Å³", "elastic_dipole_eV": {"HSE06": [4.9, 4.4, 4.5, 0.7, 0.0, 0.0], "DD-r²SCAN": [5.2, 4.5, 4.6, 0.7, 0.0, 0.0], "r²SCAN": [4.4, 3.9, 3.9, 0.6, 0.0, 0.0]}, "relaxation_volume_Å3": {"HSE06": 4.3, "DD-r²SCAN": 4.1, "r²SCAN": 3.8}, "relaxation_volume_with_the_Fermi_level_at_the_conduction_band_Å3": {"HSE06": -1.6, "DD-r²SCAN": -1.6, "r²SCAN": -1.6}, "slopes_of_the_formation_energy": {"meV_per_%_of_biaxial_strain": {"(0 0 1), (0 1 0)": {"HSE06": -50, "DD-r²SCAN": -51, "r²SCAN": -44}, "(1 0 0)": {"HSE06": -41, "DD-r²SCAN": -39, "r²SCAN": -34}}, "meV_per_%_of_strain_under_uniaxial_stress": {"[1 1 0], [1 -1 0], [1 0 -1], [1 0 1]": {"HSE06": -17, "DD-r²SCAN": -18, "r²SCAN": -15}, "[0 1 -1]": {"HSE06": -5, "DD-r²SCAN": -5, "r²SCAN": -3}, "[0 1 1]": {"HSE06": -23, "DD-r²SCAN": -22, "r²SCAN": -20}}}}], "levels": [{"transition": "(0/-1)", "above_the_valence_band_eV": {"HSE06": 0.89, "DD-r²SCAN": 1.29, "r²SCAN": 0.57}, "growth_of_its_distance_from_the_valence_band_meV_per_GPa": {"HSE06": 10, "DD-r²SCAN": 10, "r²SCAN": 8}, "growth_of_its_distance_from_the_conduction_band_meV_per_GPa": {"HSE06": 27, "DD-r²SCAN": 26, "r²SCAN": 26}}], "agreement_of_the_methods": "Each of the defect's volumes and slopes has 3 methods. Of the 16 that aren't close to zero, they agree on every sign, and their range is a median 14% of the largest size. They agree on the order of the charges' volumes.", "series_in_HSE06": {"hydrostatic_pressure": {"volume_change_%": [-1.5, 0.0, 1.5], "pressure_GPa": [2.66, 0.0, -2.47], "band_gap_eV": [2.734, 2.637, 2.543], "charge_0": {"change_in_formation_energy_meV": [42, 0, -44], "mean_distance_from_Cd_to_its_6_nearest_O_Å": [2.23, 2.244, 2.258]}, "charge_-1": {"change_in_formation_energy_meV": [69, 0, -70], "mean_distance_from_Cd_to_its_6_nearest_O_Å": [2.282, 2.296, 2.309]}, "(0/-1)_above_the_valence_band_eV": [0.913, 0.887, 0.861]}, "biaxial_strain_on_(0 0 1)_unless_another_is_named": {"strain_%": [-2.0, -1.0, 0.0, 1.0, 2.0], "stress_GPa": [-5.54, -2.7, 0.0, 2.56, 4.99], "volume_change_per_unit_strain": 1.02, "band_gap_eV": [2.72, 2.685, 2.637, 2.558, 2.467], "rise_of_the_valence_top_beyond_its_mean_slope_meV": [38, 15, 0, 13, 33], "charge_0": {"plane": ["(1 0 0)", "(1 0 0)", null, "(0 1 0)", "(0 1 0)"], "change_in_formation_energy_meV": [31, 20, 0, -43, -93], "mean_distance_from_Cd_to_its_6_nearest_O_Å": [2.228, 2.235, 2.244, 2.255, 2.266]}, "charge_-1": {"plane": ["(1 0 0)", "(1 0 0)", null, "(0 1 0)", "(0 1 0)"], "change_in_formation_energy_meV": [34, 23, 0, -65, -141], "mean_distance_from_Cd_to_its_6_nearest_O_Å": [2.278, 2.287, 2.296, 2.305, 2.315]}, "(0/-1)_above_the_valence_band_eV": [0.89, 0.891, 0.887, 0.864, 0.839]}, "uniaxial_stress_along_[1 1 0]_unless_another_is_named": {"strain_%": [-1.0, 0.0, 1.0], "stress_GPa": [-1.81, 0.0, 1.74], "volume_change_per_unit_strain": 0.35, "band_gap_eV": [2.654, 2.637, 2.612], "rise_of_the_valence_top_beyond_its_mean_slope_meV": [5, 0, 3], "charge_0": {"direction": ["[0 1 1]", null, "[0 1 -1]"], "change_in_formation_energy_meV": [-11, 0, -27], "mean_distance_from_Cd_to_its_6_nearest_O_Å": [2.24, 2.244, 2.246]}, "charge_-1": {"direction": ["[0 1 -1]", null, "[0 1 1]"], "change_in_formation_energy_meV": [0, 0, -26], "mean_distance_from_Cd_to_its_6_nearest_O_Å": [2.293, 2.296, 2.3]}, "(0/-1)_above_the_valence_band_eV": [0.897, 0.887, 0.887]}}, "run_times": ["HSE06 relaxation and search for lower states of the perfect supercell, in the DFT code (160 atoms): 33 s on one H200.", "HSE06 relaxation and search for lower states, in the DFT code, 2 runs (160 atoms): 32 to 54 s each on one H100.", "HSE06 relaxations and searches for lower states under strain of the perfect supercell, in the DFT code (160 atoms): 53 s on one H100.", "HSE06 relaxations and searches for lower states under strain of the perfect supercell, in the DFT code, 4 runs (160 atoms): 51 to 111 s each on one H200.", "HSE06 relaxations and searches for lower states under strain, in the DFT code, 2 runs (160 atoms): 216 to 217 s each on one H100.", "DD-r²SCAN relaxation and search for lower states of the perfect supercell, in the DFT code (160 atoms): 50 s on one H100.", "DD-r²SCAN relaxation and search for lower states, in the DFT code, 2 runs (160 atoms): 43 to 80 s each on one H100.", "r²SCAN relaxation and search for lower states of the perfect supercell, in the DFT code (160 atoms): 91 s on 16 vCPUs (AMD EPYC).", "r²SCAN relaxation and search for lower states, in the DFT code, 2 runs (160 atoms): 120 to 494 s each on 16 vCPUs (Intel Xeon)."]}